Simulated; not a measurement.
{"series": "Adsorption of the metal carbonyls on bare monoclinic ZrO₂(-111)", "what_changes": "the metal", "about": "These values are gathered from the members' own records, and the series may have further members that aren't given here. A pair of members is compared in the methods that have both. The methods disagree on it if two put it in opposite orders, each by more than any stated margin, and it's otherwise too close to tell if one is within that margin. Signs are counted likewise. A percentage is null where the mean size is within the margin. Agreement between methods doesn't show that they're right.", "quantities": [{"quantity": "adsorption energy, in eV", "methods_and_checks": ["Plane-wave PAW DFT, with one adsorbate in a periodic slab's cell. A learned potential proposed the poses, r²SCAN+rVV10 relaxed the best, and the other functionals took its lowest structure, which they relaxed again on metals and left as it was elsewhere, so another form may be lower in them. Each value is for the lowest structure found in which the adsorbate stays whole, counted from the clean slab and the free adsorbate, and is negative for binding. A member that reacted in every start, or in effect in its lowest structure, is missing. Reactions weren't searched for and no barrier was calculated, so a member with no remark on a lower product may be only metastable too. Members can also differ in their cell, as each one's coverage shows, and unlike surfaces in their slab's thickness and in how fully they're ended."], "members": [{"member": "Cr(CO)6", "note": "0.8 per nm²; O bonded to the surface's Zr at 2.20 Å; its class is unchecked against measurements", "r²SCAN+rVV10": -1.48, "rev-vdW-DF2": -1.06, "RPBE-D3": -0.59, "HSE06-D3": -1.56, "ωB97M-V": -1.29}, {"member": "Mo(CO)6", "note": "0.8 per nm²; O bonded to the surface's Zr at 2.20 Å; its class is unchecked against measurements", "r²SCAN+rVV10": -1.41, "rev-vdW-DF2": -0.99, "RPBE-D3": -0.55, "HSE06-D3": -1.56, "ωB97M-V": -1.27}, {"member": "W(CO)6", "note": "0.8 per nm²; O bonded to the surface's Zr at 2.20 Å; its class is unchecked against measurements", "r²SCAN+rVV10": -1.47, "rev-vdW-DF2": -1.04, "RPBE-D3": -0.57, "HSE06-D3": -1.65, "ωB97M-V": -1.39}], "agreement": {"margin": 0.05, "all methods": {"on_each_member's_sign": {"agree": 3, "disagree": 0}, "on_each_pair's_order": {"agree": 0, "disagree": 0, "too_close_to_tell": 3}}, "rev-vdW-DF2 against r²SCAN+rVV10": {"on_each_member's_sign": {"agree": 3, "disagree": 0}, "on_each_pair's_order": {"agree": 1, "disagree": 0, "too_close_to_tell": 2}, "mean_difference": 0.423, "mean_absolute_difference_as_percent_of_the_mean_size": 29.1, "mean_absolute_difference_in_changes_between_members_as_percent_of_their_mean_size": null}, "RPBE-D3 against r²SCAN+rVV10": {"on_each_member's_sign": {"agree": 3, "disagree": 0}, "on_each_pair's_order": {"agree": 0, "disagree": 0, "too_close_to_tell": 3}, "mean_difference": 0.883, "mean_absolute_difference_as_percent_of_the_mean_size": 60.8, "mean_absolute_difference_in_changes_between_members_as_percent_of_their_mean_size": null}, "HSE06-D3 against r²SCAN+rVV10": {"on_each_member's_sign": {"agree": 3, "disagree": 0}, "on_each_pair's_order": {"agree": 1, "disagree": 0, "too_close_to_tell": 2}, "mean_difference": -0.137, "mean_absolute_difference_as_percent_of_the_mean_size": 9.4, "mean_absolute_difference_in_changes_between_members_as_percent_of_their_mean_size": null}, "ωB97M-V against r²SCAN+rVV10": {"on_each_member's_sign": {"agree": 3, "disagree": 0}, "on_each_pair's_order": {"agree": 1, "disagree": 0, "too_close_to_tell": 2}, "mean_difference": 0.137, "mean_absolute_difference_as_percent_of_the_mean_size": 9.4, "mean_absolute_difference_in_changes_between_members_as_percent_of_their_mean_size": null}}}]}